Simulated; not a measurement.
{"series": "Wet etching by HF₂⁻, with 3 further water molecules: Si–CH₃, with OH or OSiH₃ on the centre", "what_changes": "the number of OSiH₃ groups on the centre", "about": "These values are gathered from the members' own records, and the series may have further members that aren't given here. A pair of members is compared in the methods that have both. The methods disagree on it if two put it in opposite orders, each by more than any stated margin, and it's otherwise too close to tell if one is within that margin. Signs are counted likewise. A percentage is null where the mean size is within the margin. Agreement between methods doesn't show that they're right.", "quantities": [{"quantity": "the free-energy barrier at 25 °C, in kJ/mol, as the largest rise from the separate reactants, their complex or an intermediate", "methods_and_checks": ["Each cluster is a free molecule, whose name gives the bond that breaks after a dash, or as atoms 1 and 2 of its SMILES, and one step's rate isn't a film's etch rate. The functionals' values are def2-TZVPD single points by PySCF 2.15.1, in SMD water unless another continuum is named, on B3LYP-D4's structures, which a learned potential proposed, and with B3LYP-D4's vibrations. Any CCSD(T) is Psi4 1.11's DLPNO, with MP2's correction to the basis limit and ωB97M-V's solvation. The separate reactants are the cluster alone, and the etchant with its waters, each at 1 mol/L but for water, which is pure. Every method's barrier is along the path whose top is the lowest found by ωB97M-V, though it may start from a minimum beside that path, and every method's highest free energy is on that same path, which needn't be the lowest by the other methods. These calculations missed their check against measurements. ωB97M-V's barriers are 13 kJ/mol (17%) off on average for molecules in water, and order 49 of 53 clearly different pairs rightly, but its differences are about as far off as the measured ones are large. Against films' etch rates it's 27 kJ/mol (30%) off for Si, Ge and their compounds, and 44 (54%) too low for metals' oxides. It orders only 24 of 35 clear pairs of films rightly, and wrongly makes nitride faster than silica in dilute HF, and Ge slower than Si in H₂O₂."], "members": [{"member": "Si(OH)₃–CH₃", "note": "Associative.", "ωB97M-V": 158.6, "PBE0-D3(BJ)": 163.0, "r²SCAN-D4": 145.6, "LC-ωPBE-D3(BJ)": 168.3, "CCSD(T)": 168.1, "ωB97M-V in C-PCM": 162.3}, {"member": "Si(OSiH₃)(OH)₂–CH₃", "note": "Associative.", "ωB97M-V": 163.5, "PBE0-D3(BJ)": 164.8, "r²SCAN-D4": 146.7, "LC-ωPBE-D3(BJ)": 169.4, "ωB97M-V in C-PCM": 167.4}, {"member": "Si(OSiH₃)₂(OH)–CH₃", "note": "Associative.", "ωB97M-V": 168.6, "PBE0-D3(BJ)": 171.3, "r²SCAN-D4": 151.3, "LC-ωPBE-D3(BJ)": 175.8, "ωB97M-V in C-PCM": 172.0}, {"member": "Si(OSiH₃)₃–CH₃", "note": "Associative.", "ωB97M-V": 169.2, "PBE0-D3(BJ)": 173.8, "r²SCAN-D4": 152.9, "LC-ωPBE-D3(BJ)": 177.4, "CCSD(T)": 181.3, "ωB97M-V in C-PCM": 175.4}], "agreement": {"margin": 4.0, "all methods": {"on_each_member's_sign": {"agree": 4, "disagree": 0}, "on_each_pair's_order": {"agree": 4, "disagree": 0, "too_close_to_tell": 2}}, "PBE0-D3(BJ) against ωB97M-V": {"on_each_member's_sign": {"agree": 4, "disagree": 0}, "on_each_pair's_order": {"agree": 4, "disagree": 0, "too_close_to_tell": 2}, "mean_difference": 3.25, "mean_absolute_difference_as_percent_of_the_mean_size": 2.0, "mean_absolute_difference_in_changes_between_members_as_percent_of_their_mean_size": 31.4}, "r²SCAN-D4 against ωB97M-V": {"on_each_member's_sign": {"agree": 4, "disagree": 0}, "on_each_pair's_order": {"agree": 4, "disagree": 0, "too_close_to_tell": 2}, "mean_difference": -15.8, "mean_absolute_difference_as_percent_of_the_mean_size": 9.6, "mean_absolute_difference_in_changes_between_members_as_percent_of_their_mean_size": 36.3}, "LC-ωPBE-D3(BJ) against ωB97M-V": {"on_each_member's_sign": {"agree": 4, "disagree": 0}, "on_each_pair's_order": {"agree": 4, "disagree": 0, "too_close_to_tell": 2}, "mean_difference": 7.75, "mean_absolute_difference_as_percent_of_the_mean_size": 4.7, "mean_absolute_difference_in_changes_between_members_as_percent_of_their_mean_size": 33.6}, "ωB97M-V in C-PCM against ωB97M-V": {"on_each_member's_sign": {"agree": 4, "disagree": 0}, "on_each_pair's_order": {"agree": 5, "disagree": 0, "too_close_to_tell": 1}, "mean_difference": 4.3, "mean_absolute_difference_as_percent_of_the_mean_size": 2.6, "mean_absolute_difference_in_changes_between_members_as_percent_of_their_mean_size": 23.3}, "CCSD(T) against ωB97M-V": {"on_each_member's_sign": {"agree": 2, "disagree": 0}, "on_each_pair's_order": {"agree": 1, "disagree": 0}, "mean_difference": 10.8, "mean_absolute_difference_as_percent_of_the_mean_size": 6.6, "mean_absolute_difference_in_changes_between_members_as_percent_of_their_mean_size": 24.5}}}, {"quantity": "the path's highest free energy above the separate reactants at 25 °C, in kJ/mol", "methods_and_checks": ["Each cluster is a free molecule, whose name gives the bond that breaks after a dash, or as atoms 1 and 2 of its SMILES, and one step's rate isn't a film's etch rate. The functionals' values are def2-TZVPD single points by PySCF 2.15.1, in SMD water unless another continuum is named, on B3LYP-D4's structures, which a learned potential proposed, and with B3LYP-D4's vibrations. Any CCSD(T) is Psi4 1.11's DLPNO, with MP2's correction to the basis limit and ωB97M-V's solvation. The separate reactants are the cluster alone, and the etchant with its waters, each at 1 mol/L but for water, which is pure. Every method's barrier is along the path whose top is the lowest found by ωB97M-V, though it may start from a minimum beside that path, and every method's highest free energy is on that same path, which needn't be the lowest by the other methods. These calculations missed their check against measurements. ωB97M-V's barriers are 13 kJ/mol (17%) off on average for molecules in water, and order 49 of 53 clearly different pairs rightly, but its differences are about as far off as the measured ones are large. Against films' etch rates it's 27 kJ/mol (30%) off for Si, Ge and their compounds, and 44 (54%) too low for metals' oxides. It orders only 24 of 35 clear pairs of films rightly, and wrongly makes nitride faster than silica in dilute HF, and Ge slower than Si in H₂O₂."], "members": [{"member": "Si(OH)₃–CH₃", "ωB97M-V": 158.6, "PBE0-D3(BJ)": 163.0, "r²SCAN-D4": 145.6, "LC-ωPBE-D3(BJ)": 168.3, "CCSD(T)": 168.1, "ωB97M-V in C-PCM": 162.3}, {"member": "Si(OSiH₃)(OH)₂–CH₃", "ωB97M-V": 163.5, "PBE0-D3(BJ)": 164.8, "r²SCAN-D4": 146.7, "LC-ωPBE-D3(BJ)": 169.4, "ωB97M-V in C-PCM": 167.4}, {"member": "Si(OSiH₃)₂(OH)–CH₃", "ωB97M-V": 168.6, "PBE0-D3(BJ)": 171.3, "r²SCAN-D4": 151.3, "LC-ωPBE-D3(BJ)": 175.8, "ωB97M-V in C-PCM": 172.0}, {"member": "Si(OSiH₃)₃–CH₃", "ωB97M-V": 169.2, "PBE0-D3(BJ)": 173.8, "r²SCAN-D4": 152.9, "LC-ωPBE-D3(BJ)": 177.4, "CCSD(T)": 181.3, "ωB97M-V in C-PCM": 175.4}], "agreement": {"margin": 4.0, "all methods": {"on_each_member's_sign": {"agree": 4, "disagree": 0}, "on_each_pair's_order": {"agree": 4, "disagree": 0, "too_close_to_tell": 2}}, "PBE0-D3(BJ) against ωB97M-V": {"on_each_member's_sign": {"agree": 4, "disagree": 0}, "on_each_pair's_order": {"agree": 4, "disagree": 0, "too_close_to_tell": 2}, "mean_difference": 3.25, "mean_absolute_difference_as_percent_of_the_mean_size": 2.0, "mean_absolute_difference_in_changes_between_members_as_percent_of_their_mean_size": 31.4}, "r²SCAN-D4 against ωB97M-V": {"on_each_member's_sign": {"agree": 4, "disagree": 0}, "on_each_pair's_order": {"agree": 4, "disagree": 0, "too_close_to_tell": 2}, "mean_difference": -15.8, "mean_absolute_difference_as_percent_of_the_mean_size": 9.6, "mean_absolute_difference_in_changes_between_members_as_percent_of_their_mean_size": 36.3}, "LC-ωPBE-D3(BJ) against ωB97M-V": {"on_each_member's_sign": {"agree": 4, "disagree": 0}, "on_each_pair's_order": {"agree": 4, "disagree": 0, "too_close_to_tell": 2}, "mean_difference": 7.75, "mean_absolute_difference_as_percent_of_the_mean_size": 4.7, "mean_absolute_difference_in_changes_between_members_as_percent_of_their_mean_size": 33.6}, "ωB97M-V in C-PCM against ωB97M-V": {"on_each_member's_sign": {"agree": 4, "disagree": 0}, "on_each_pair's_order": {"agree": 5, "disagree": 0, "too_close_to_tell": 1}, "mean_difference": 4.3, "mean_absolute_difference_as_percent_of_the_mean_size": 2.6, "mean_absolute_difference_in_changes_between_members_as_percent_of_their_mean_size": 23.3}, "CCSD(T) against ωB97M-V": {"on_each_member's_sign": {"agree": 2, "disagree": 0}, "on_each_pair's_order": {"agree": 1, "disagree": 0}, "mean_difference": 10.8, "mean_absolute_difference_as_percent_of_the_mean_size": 6.6, "mean_absolute_difference_in_changes_between_members_as_percent_of_their_mean_size": 24.5}}}]}